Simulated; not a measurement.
{"formula": "ZrTa(PO4)3", "space_group": "R3c", "property": "band gap", "method": {"name": "HSE06, without phonons or spin–orbit coupling, but for the values that name the coupling", "program": "dft"}, "notes": ["The change that spin–orbit coupling makes to the gap is from HSE06 made self-consistent with it.", "Coordinates of k are in the reciprocal axes of the conventional cell."], "structure": {"cell": {"a": 8.803, "c": 22.515}, "sites": [["Zr", "6a", 0, 0, -0.0003], ["Ta", "6a", 0, 0, 0.2171], ["P", "18b", 0.0585, 0.3797, 0.2767], ["O", "18b", 0.0198, 0.1953, 0.5556], ["O", "18b", 0.047, 0.1998, 0.2671], ["O", "18b", 0.1411, 0.458, 0.6201], ["O", "18b", 0.1759, 0.466, 0.3317]], "relaxed_in": "r²SCAN", "starting_structure": "a guess, made by putting other elements into another crystal's structure, and relaxing or resizing it with learned potentials"}, "values": {"band_gap_eV": 5.51, "gap_type": "direct", "valence_top_at": "zone-boundary point k = (0, 0.5, 1)", "conduction_bottom_at": "zone-boundary point k = (0, 0.5, 1)", "least_direct_gap_eV": 5.51, "band_gap_with_spin_orbit_eV": 5.42, "least_direct_gap_with_spin_orbit_eV": 5.42}, "ground_state": {"method": "r²SCAN", "program": "dft", "energy_above_hull_meV_per_atom": 0, "band_gap_eV": 4.35, "band_gap_with_spin_orbit_eV": 4.25, "magnetic_order": "none"}, "notes_on_the_results": {"on_the_method": {"known_error": "In our tests on 35 oxides of early transition metals to which it gave over 4 eV, HSE06's gap was always wider than the measured one, mostly an edge of absorption, by 1.0 eV on average."}}, "run_times": {"this_property": ["HSE06 single point with band energies (34 atoms, 16 k-points, bands at 2 k-points): 2.6 min on 16 vCPUs (Intel Xeon).", "HSE06 single point (34 atoms, 2×2×2 k-mesh): 12 s on 16 vCPUs (AMD EPYC).", "HSE06+SOC single point (34 atoms, 2×2×2 k-mesh): 89 s on 16 vCPUs (AMD EPYC).", "Together these used 69 vCPU-minutes."]}}